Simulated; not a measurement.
{"material": "P4/nmm BaHI(001) on F-43m BeTe(110)", "family": "junctions of semiconductors and insulators", "design": {"substrate": "BeTe", "film": "BaHI", "fit": 1}, "method": "One abrupt interface between two stoichiometric slabs in vacuum, at 0 K, with the film strained to the substrate. Indices are on the axes of each space group's standard setting. Each crystal was relaxed beforehand in r²SCAN+rVV10 in VASP. The learned potential PET-MAD ranked its faces and endings, and with D3 chose the arrangement, and but for magnetic metals and some other magnets set the film's thinning and inner displacements and each slab's far face, which DFT holds as they are. r²SCAN+rVV10 in our DFT code (PAW, 480 eV, dipole correction) relaxed up to 6 Å on each side of the interface, and the same atoms of each slab alone, for up to three pairs of endings. The values are those of the pair with the highest work of separation less the cost of its two cuts, which is the potential's less what the bare slabs gain in DFT. Band edges are those of the unstrained bulk crystals in HSE06, plus any spin–orbit shift from r²SCAN in VASP, lined up by the atoms' potentials in each slab's middle, and followed to the interface along any field there.", "check_against_measurements": {"summary": "The valence offsets were compared with published measurements on 103 pairs, whatever face was measured, and the conduction offsets on 40, many of them derived from measured gaps. They were 0.91 and 0.93 eV off (root mean square). Half of the valence offsets were within 0.38 eV, but 19 missed by over 1 eV, and the worst by 3.9 eV. Sorted afterwards, those with a face that is said to be made neutral by a partly filled plane, or with a warning of a field, did no better than predicting no change, and those with a gap of over 6 eV were about 1.2 eV off. The work and the dipole are unchecked. About a fifth of the library was added after this comparison: most of its magnets, ordered alloys and semimetals, every crystal of over 24 atoms, and those with Pr, Nd or a noble gas.", "properties": {"valence offset": {"bar": "missed, with a mean error in a change of 0.92 eV, against a bar of 0.35 and 1.76 for predicting no change", "least_change_taken_as_resolved": "0.95 eV"}, "conduction offset": {"bar": "missed, with a mean error in a change of 0.70 eV, against a bar of 0.35 and 1.42 for predicting no change", "least_change_taken_as_resolved": "0.95 eV"}}}, "known_limit": "Our DFT code often warns that a k-mesh, which is shifted off Γ, lacks the crystal's symmetry. For 107 bulk crystals with that warning, the HSE06 gaps were within 0.1 eV of VASP's. Its effect on the slabs is untested.", "warnings": ["Nothing tests how far the two crystals would react in time, or whether this interface could be grown. Other faces, endings or oxygen contents can give very different values."], "substrate": {"formula": "BeTe", "space_group": "F-43m", "lattice_lengths_A": [5.645, 5.645, 5.645], "face": "(110)", "cells_in_the_ending": 1, "outer_planes_before_relaxing": "BeTe, BeTe at 2.0 Å", "on_the_relaxed_bare_face": "each element's outermost atom lies at a depth of 0.0 Å for Te and 0.6 Å for Be", "hse06_gap_eV": 2.38, "r2scan_rvv10_gap_without_spin_orbit_coupling_eV": 2.3, "spin_orbit_coupling_included": true, "bare_ionisation_energy_eV": 5.42, "bare_electron_affinity_eV": 3.03}, "film": {"formula": "BaHI", "space_group": "P4/nmm", "lattice_lengths_A": [4.715, 4.715, 7.7], "face": "(001)", "cells_in_the_ending": 1, "outer_planes_before_relaxing": "I, Ba at 1.3 Å, H₂ at 2.6 Å", "on_the_relaxed_bare_face": "each element's outermost atom lies at a depth of 0.0 Å for I, 1.4 Å for Ba and 2.7 Å for H", "note": "The lattice lengths are the unstrained crystal's, and the bare levels the strained film's.", "hse06_gap_eV": 3.49, "r2scan_rvv10_gap_without_spin_orbit_coupling_eV": 3.06, "spin_orbit_coupling_included": true, "bare_ionisation_energy_eV": 6.08, "bare_electron_affinity_eV": 2.59}, "fit": "6 cells of BaHI(001) on 6 of BeTe(110), with [100] along [1-1-1], in 135.2 Å² and 228 atoms; the film is strained by +3.7% and −2.2% in the plane and −0.5% along its normal", "values": {"valence_offset_eV": -0.69, "conduction_offset_eV": 0.42, "work_of_separation_J_per_m2": 0.14, "shortest_distance_across_A": 3.8, "interface_dipole_eV": -0.02, "alignment": "straddling (type I), with the lower conduction edge in BeTe and the higher valence edge in BeTe"}, "standard_errors": {}, "definitions": {"valence_offset_eV": "The film's valence edge less the substrate's.", "conduction_offset_eV": "The film's conduction edge less the substrate's.", "work_of_separation_J_per_m2": "The energy to part the interface into two relaxed slabs, with the film still strained.", "shortest_distance_across_A": "The shortest distance between an atom of the substrate and one of the film.", "interface_dipole_eV": "How far joining raises the film's levels against the substrate's, from where a common vacuum level puts them."}, "search": ["the learned potential PET-MAD, with D3's dispersion, relaxed 32 placings, and has a work of separation of 0.15 J/m² for this one", "BeTe ends, before relaxing and in one cell of its face, in BeTe, BeTe at 2.0 Å", "BaHI ends, before relaxing and in one cell of its face, in I, Ba at 1.3 Å, H₂ at 2.6 Å"], "other_endings": [], "bonding": "shortest distance across 3.80 Å (I–Te, the film's atom first); contacts within 1.17 times their covalent radii and 0.7 Å of both atoms' shortest: none", "structure": {"cell_A": [[7.983, 5.645, 0.0], [-7.983, 11.29, 0.0], [0.0, 0.0, 56.0]], "symbols": "Be Te Be Te Be Te Be Te Be Te Be Te Be Te Be Te Be Te Be Te Be Te Be Te Be Te Be Te Be Te Be Te Be Te Be Te Be Te Be Te Be Te Be Te Be Te Be Te Be Te Be Te Be Te Be Te Be Te Be Te Be Te Be Te Be Te Be Te Be Te Be Te Be Te Be Te Be Te Be Te Be Te Be Te Be Te Be Te Be Te Be Te Be Te Be Te Be Te Be Te Be Te Be Te Be Te Be Te Be Te Be Te Be Te Be Te Be Te Be Te I Ba H H Ba I I Ba H H Ba I I Ba H H Ba I I Ba H H Ba I I Ba H H Ba I I Ba H H Ba I I Ba H H Ba I I Ba H H Ba I I Ba H H Ba I I Ba H H Ba I I Ba H H Ba I I Ba H H Ba I I Ba H H Ba I I Ba H H Ba I I Ba H H Ba I I Ba H H Ba I I Ba H H Ba I I Ba H H Ba I", "substrate_atoms": 120, "positions_from_the_learned_potential_A": [[-1.99, 8.06, 7.55], [-3.99, 6.95, 6.91], [-3.99, 5.66, 8.99], [-1.99, 9.88, 9.08], [-1.99, 8.46, 11.07], [-3.99, 7.04, 11.04], [-3.99, 5.64, 13.04], [-2.0, 9.88, 13.04], [-2.0, 8.47, 15.03], [-3.99, 7.06, 15.03], [-3.99, 5.64, 17.03], [-2.0, 9.88, 17.03], [-2.0, 8.47, 19.02], [-3.99, 7.06, 19.02], [3.99, 11.28, 20.99], [-2.0, 9.86, 21.04], [-2.0, 8.48, 23.09], [-3.99, 7.07, 22.98], [3.98, 10.89, 24.47], [-2.0, 9.79, 25.19], [-1.99, 13.7, 7.55], [-3.99, 12.59, 6.91], [-3.99, 11.3, 8.99], [5.99, 4.24, 9.08], [-1.99, 14.1, 11.07], [-3.99, 12.69, 11.04], [-3.99, 11.29, 13.04], [-2.0, 15.52, 13.04], [-2.0, 14.11, 15.03], [-3.99, 12.7, 15.03], [-3.99, 11.29, 17.03], [-2.0, 15.52, 17.03], [-2.0, 14.11, 19.02], [-3.99, 12.7, 19.02], [-3.99, 11.28, 21.0], [-2.0, 15.51, 21.02], [-2.0, 14.12, 23.06], [-4.0, 12.7, 23.01], [-4.01, 10.86, 24.51], [-2.0, 15.45, 25.12], [2.0, 2.41, 7.55], [0.01, 1.3, 6.91], [0.0, 0.01, 8.99], [2.0, 4.24, 9.08], [2.0, 2.81, 11.07], [0.0, 1.4, 11.04], [0.0, 0.0, 13.04], [2.0, 4.23, 13.04], [2.0, 2.82, 15.03], [0.0, 1.41, 15.03], [0.0, 16.93, 17.03], [2.0, 4.23, 17.03], [2.0, 2.82, 19.02], [-0.0, 1.41, 19.02], [-0.01, 16.93, 20.99], [1.99, 4.22, 21.03], [1.99, 2.83, 23.07], [-0.0, 1.42, 22.99], [0.0, 16.52, 24.48], [1.99, 4.11, 25.17], [2.0, 8.06, 7.55], [0.01, 6.95, 6.91], [0.0, 5.66, 8.99], [2.0, 9.88, 9.08], [2.0, 8.46, 11.07], [0.0, 7.04, 11.04], [-0.0, 5.64, 13.04], [2.0, 9.88, 13.04], [2.0, 8.47, 15.03], [0.0, 7.06, 15.03], [-0.0, 5.64, 17.03], [2.0, 9.88, 17.03], [2.0, 8.47, 19.02], [-0.0, 7.06, 19.02], [-0.01, 5.64, 21.0], [1.99, 9.87, 21.01], [1.99, 8.47, 23.03], [-0.01, 7.05, 23.01], [-0.01, 5.23, 24.52], [2.0, 9.76, 25.11], [2.0, 13.7, 7.55], [0.01, 12.59, 6.91], [0.0, 11.3, 8.99], [-5.98, 9.88, 9.08], [2.0, 14.1, 11.07], [0.0, 12.69, 11.04], [-0.0, 11.29, 13.04], [-5.99, 9.88, 13.04], [2.0, 14.11, 15.03], [0.0, 12.7, 15.03], [-0.0, 11.29, 17.03], [-5.99, 9.88, 17.03], [2.0, 14.11, 19.02], [-0.0, 12.7, 19.02], [-0.01, 11.28, 20.99], [-5.99, 9.87, 21.01], [1.98, 14.11, 23.02], [-0.01, 12.69, 22.99], [-0.01, 10.88, 24.51], [-6.0, 9.72, 25.11], [5.99, 8.06, 7.55], [4.0, 6.95, 6.91], [3.99, 5.66, 8.99], [-1.99, 4.24, 9.08], [5.99, 8.46, 11.07], [3.99, 7.04, 11.04], [3.99, 5.64, 13.04], [-2.0, 4.23, 13.04], [5.99, 8.47, 15.03], [3.99, 7.06, 15.03], [3.99, 5.64, 17.03], [-2.0, 4.23, 17.03], [5.99, 8.47, 19.02], [3.99, 7.06, 19.02], [3.99, 5.63, 20.99], [-2.0, 4.22, 21.02], [5.98, 8.47, 23.05], [3.98, 7.06, 22.98], [3.97, 5.25, 24.5], [-2.02, 4.13, 25.12], [6.77, 5.75, 49.09], [-1.88, 13.75, 47.7], [4.77, 4.34, 46.41], [0.11, 15.15, 46.41], [6.76, 5.74, 45.09], [-1.88, 13.74, 43.84], [6.76, 5.74, 41.39], [-1.88, 13.74, 40.12], [4.77, 4.33, 38.79], [0.11, 15.15, 38.79], [6.76, 5.74, 37.46], [-1.88, 13.74, 36.18], [6.76, 5.74, 33.74], [-1.88, 13.74, 32.45], [4.76, 4.35, 31.16], [0.11, 15.15, 31.16], [6.75, 5.74, 29.87], [-1.87, 13.68, 28.64], [1.45, 13.27, 49.09], [0.78, 9.98, 47.7], [-0.55, 11.86, 46.41], [2.77, 11.39, 46.41], [1.44, 13.27, 45.09], [0.78, 9.98, 43.84], [1.44, 13.27, 41.39], [0.78, 9.98, 40.12], [-0.56, 11.86, 38.79], [2.77, 11.39, 38.79], [1.44, 13.27, 37.46], [0.78, 9.98, 36.18], [1.44, 13.27, 33.74], [0.78, 9.98, 32.44], [-0.55, 11.86, 31.2], [2.79, 11.4, 31.15], [1.46, 13.29, 29.84], [0.74, 9.98, 28.72], [4.11, 9.51, 49.09], [3.44, 6.22, 47.7], [2.11, 8.1, 46.41], [5.43, 7.62, 46.41], [4.1, 9.51, 45.09], [3.44, 6.21, 43.84], [4.1, 9.51, 41.39], [3.44, 6.22, 40.12], [2.1, 8.1, 38.79], [5.43, 7.63, 38.79], [4.1, 9.51, 37.46], [3.44, 6.21, 36.18], [4.1, 9.51, 33.74], [3.44, 6.23, 32.47], [2.11, 8.08, 31.18], [5.41, 7.62, 31.16], [4.11, 9.52, 29.81], [3.45, 6.26, 28.49], [2.78, 2.92, 49.09], [-5.87, 10.92, 47.7], [0.78, 1.51, 46.41], [-3.89, 12.33, 46.41], [2.77, 2.92, 45.09], [-5.88, 10.92, 43.84], [2.77, 2.92, 41.39], [-5.88, 10.92, 40.12], [0.77, 1.51, 38.79], [-3.88, 12.33, 38.79], [2.77, 2.92, 37.46], [-5.88, 10.92, 36.18], [2.77, 2.92, 33.74], [-5.87, 10.93, 32.45], [0.77, 1.51, 31.21], [-3.88, 12.34, 31.18], [2.79, 2.96, 29.84], [-5.88, 10.99, 28.69], [-2.55, 10.45, 49.09], [-3.21, 7.16, 47.7], [-4.55, 9.04, 46.41], [-1.22, 8.56, 46.41], [-2.56, 10.45, 45.09], [-3.22, 7.15, 43.84], [-2.55, 10.45, 41.39], [-3.21, 7.16, 40.12], [-4.55, 9.04, 38.79], [-1.22, 8.57, 38.79], [-2.55, 10.45, 37.46], [-3.22, 7.15, 36.18], [-2.55, 10.45, 33.74], [-3.23, 7.15, 32.47], [-4.55, 9.02, 31.16], [-1.26, 8.54, 31.18], [-2.56, 10.43, 29.85], [-3.22, 7.13, 28.48], [0.12, 6.69, 49.09], [-0.55, 3.4, 47.7], [-1.89, 5.28, 46.41], [1.44, 4.8, 46.41], [0.11, 6.69, 45.09], [-0.55, 3.39, 43.84], [0.11, 6.68, 41.39], [-0.55, 3.39, 40.12], [-1.89, 5.27, 38.79], [1.44, 4.8, 38.79], [0.11, 6.68, 37.46], [-0.55, 3.39, 36.18], [0.11, 6.68, 33.74], [-0.56, 3.39, 32.45], [-1.9, 5.28, 31.17], [1.47, 4.83, 31.17], [0.11, 6.69, 29.9], [-0.51, 3.38, 28.68]], "relaxed_positions_A": [[-1.99, 8.06, 7.55], [-3.99, 6.95, 6.91], [-3.99, 5.66, 8.99], [-1.99, 9.88, 9.08], [-1.99, 8.46, 11.07], [-3.99, 7.04, 11.04], [-3.99, 5.64, 13.04], [-2.0, 9.88, 13.04], [-2.0, 8.47, 15.03], [-3.99, 7.06, 15.03], [-3.99, 5.64, 17.03], [-2.0, 9.88, 17.03], [-2.0, 8.47, 19.02], [-3.99, 7.06, 19.02], [4.0, 11.28, 20.99], [-2.0, 9.87, 21.03], [-2.0, 8.48, 23.08], [-3.99, 7.07, 22.98], [3.99, 10.91, 24.5], [-1.99, 9.79, 25.18], [-1.99, 13.7, 7.55], [-3.99, 12.59, 6.91], [-3.99, 11.3, 8.99], [5.99, 4.24, 9.08], [-1.99, 14.1, 11.07], [-3.99, 12.69, 11.04], [-3.99, 11.29, 13.04], [-2.0, 15.52, 13.04], [-2.0, 14.11, 15.03], [-3.99, 12.7, 15.03], [-3.99, 11.29, 17.03], [-2.0, 15.52, 17.03], [-2.0, 14.11, 19.02], [-3.99, 12.7, 19.02], [-3.99, 11.28, 21.0], [-2.0, 15.51, 21.02], [-2.0, 14.12, 23.06], [-4.0, 12.7, 23.01], [-4.0, 10.88, 24.53], [-2.0, 15.45, 25.12], [2.0, 2.41, 7.55], [0.01, 1.3, 6.91], [0.0, 0.01, 8.99], [2.0, 4.24, 9.08], [2.0, 2.81, 11.07], [0.0, 1.4, 11.04], [0.0, 0.0, 13.04], [2.0, 4.23, 13.04], [2.0, 2.82, 15.03], [0.0, 1.41, 15.03], [0.0, 16.93, 17.03], [2.0, 4.23, 17.03], [2.0, 2.82, 19.02], [0.0, 1.41, 19.02], [-0.0, 16.93, 21.0], [1.99, 4.22, 21.03], [1.99, 2.83, 23.06], [0.0, 1.42, 22.99], [0.01, 16.53, 24.5], [1.99, 4.12, 25.15], [2.0, 8.06, 7.55], [0.01, 6.95, 6.91], [0.0, 5.66, 8.99], [2.0, 9.88, 9.08], [2.0, 8.46, 11.07], [0.0, 7.04, 11.04], [0.0, 5.64, 13.04], [2.0, 9.88, 13.04], [2.0, 8.47, 15.03], [0.0, 7.06, 15.03], [0.0, 5.64, 17.03], [2.0, 9.88, 17.03], [2.0, 8.47, 19.02], [0.0, 7.06, 19.02], [-0.0, 5.64, 21.0], [1.99, 9.87, 21.01], [2.0, 8.48, 23.03], [-0.0, 7.06, 23.01], [-0.01, 5.24, 24.53], [2.01, 9.77, 25.1], [2.0, 13.7, 7.55], [0.01, 12.59, 6.91], [0.0, 11.3, 8.99], [-5.98, 9.88, 9.08], [2.0, 14.1, 11.07], [0.0, 12.69, 11.04], [0.0, 11.29, 13.04], [-5.99, 9.88, 13.04], [2.0, 14.11, 15.03], [0.0, 12.7, 15.03], [0.0, 11.29, 17.03], [-5.99, 9.88, 17.03], [2.0, 14.11, 19.02], [0.0, 12.7, 19.02], [-0.01, 11.28, 21.0], [-5.99, 9.87, 21.01], [1.99, 14.11, 23.02], [-0.01, 12.7, 22.99], [0.0, 10.9, 24.53], [-6.0, 9.72, 25.09], [5.99, 8.06, 7.55], [4.0, 6.95, 6.91], [3.99, 5.66, 8.99], [-1.99, 4.24, 9.08], [5.99, 8.46, 11.07], [3.99, 7.04, 11.04], [3.99, 5.64, 13.04], [-2.0, 4.23, 13.04], [5.99, 8.47, 15.03], [3.99, 7.06, 15.03], [3.99, 5.64, 17.03], [-2.0, 4.23, 17.03], [5.99, 8.47, 19.02], [3.99, 7.06, 19.02], [3.99, 5.63, 21.0], [-2.0, 4.22, 21.02], [5.98, 8.47, 23.05], [3.98, 7.06, 22.99], [3.97, 5.28, 24.55], [-2.02, 4.13, 25.12], [6.77, 5.75, 49.13], [-1.88, 13.75, 47.74], [4.77, 4.34, 46.45], [0.11, 15.15, 46.44], [6.76, 5.75, 45.13], [-1.89, 13.74, 43.88], [6.76, 5.75, 41.43], [-1.88, 13.75, 40.15], [4.76, 4.34, 38.83], [0.11, 15.16, 38.82], [6.76, 5.75, 37.5], [-1.89, 13.74, 36.22], [6.76, 5.75, 33.77], [-1.88, 13.74, 32.5], [4.76, 4.36, 31.19], [0.11, 15.15, 31.19], [6.75, 5.74, 29.92], [-1.88, 13.67, 28.63], [1.45, 13.28, 49.13], [0.78, 9.99, 47.74], [-0.56, 11.87, 46.45], [2.77, 11.39, 46.44], [1.44, 13.27, 45.13], [0.78, 9.98, 43.88], [1.44, 13.27, 41.43], [0.78, 9.98, 40.15], [-0.56, 11.86, 38.83], [2.77, 11.39, 38.82], [1.44, 13.27, 37.5], [0.78, 9.98, 36.22], [1.44, 13.27, 33.77], [0.78, 9.98, 32.49], [-0.55, 11.86, 31.23], [2.79, 11.4, 31.18], [1.45, 13.28, 29.9], [0.72, 9.99, 28.7], [4.11, 9.51, 49.13], [3.44, 6.22, 47.74], [2.11, 8.1, 46.45], [5.43, 7.63, 46.44], [4.1, 9.51, 45.13], [3.44, 6.22, 43.88], [4.1, 9.51, 41.43], [3.44, 6.22, 40.15], [2.1, 8.1, 38.83], [5.43, 7.63, 38.82], [4.1, 9.51, 37.5], [3.44, 6.22, 36.22], [4.1, 9.51, 33.77], [3.44, 6.23, 32.53], [2.12, 8.08, 31.19], [5.41, 7.62, 31.18], [4.11, 9.51, 29.87], [3.47, 6.26, 28.44], [2.78, 2.93, 49.13], [-5.87, 10.93, 47.74], [0.78, 1.52, 46.45], [-3.89, 12.33, 46.44], [2.77, 2.93, 45.13], [-5.88, 10.92, 43.88], [2.77, 2.92, 41.43], [-5.88, 10.92, 40.15], [0.77, 1.52, 38.83], [-3.88, 12.33, 38.82], [2.77, 2.92, 37.5], [-5.88, 10.92, 36.22], [2.77, 2.92, 33.77], [-5.88, 10.93, 32.5], [0.77, 1.52, 31.23], [-3.88, 12.34, 31.21], [2.79, 2.95, 29.92], [-5.87, 10.99, 28.67], [-2.55, 10.45, 49.13], [-3.21, 7.16, 47.74], [-4.55, 9.04, 46.45], [-1.23, 8.57, 46.44], [-2.56, 10.45, 45.13], [-3.22, 7.16, 43.88], [-2.55, 10.45, 41.43], [-3.22, 7.16, 40.15], [-4.55, 9.04, 38.83], [-1.22, 8.57, 38.82], [-2.55, 10.45, 37.5], [-3.22, 7.16, 36.22], [-2.55, 10.45, 33.77], [-3.22, 7.15, 32.53], [-4.54, 9.02, 31.19], [-1.26, 8.53, 31.2], [-2.57, 10.43, 29.93], [-3.24, 7.12, 28.43], [0.11, 6.69, 49.13], [-0.55, 3.4, 47.74], [-1.89, 5.28, 46.45], [1.44, 4.81, 46.44], [0.11, 6.69, 45.13], [-0.56, 3.39, 43.88], [0.11, 6.69, 41.43], [-0.55, 3.4, 40.15], [-1.89, 5.28, 38.83], [1.44, 4.81, 38.82], [0.11, 6.69, 37.5], [-0.56, 3.39, 36.22], [0.11, 6.69, 33.77], [-0.55, 3.4, 32.5], [-1.9, 5.29, 31.19], [1.48, 4.84, 31.19], [0.11, 6.68, 29.91], [-0.5, 3.38, 28.66]], "largest_force_eV_per_A": 0.039}, "run_times": ["structure search with the learned potential PET-MAD and D3 (228 atoms): 417 s on 16 vCPUs (AMD EPYC).", "r²SCAN+rVV10 potentials and edges of a bulk crystal in our DFT code, 2 runs (2 to 6 atoms): 4 to 5 s each on 16 vCPUs (AMD EPYC, Intel Xeon).", "HSE06 band edges of a bulk crystal in our DFT code, 2 runs (2 to 6 atoms): 6 to 8 s each on 16 vCPUs (AMD EPYC, Intel Xeon).", "r²SCAN+rVV10 relaxation of a slab in our DFT code, 3 runs (108 to 228 atoms): 67 to 547 s each on 16 vCPUs (AMD EPYC, Intel Xeon).", "r²SCAN+rVV10 single point of a slab in our DFT code, 3 runs (108 to 228 atoms): 58 to 230 s each on 16 vCPUs (AMD EPYC)."]}